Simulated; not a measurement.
{"series": "Wet etching by OH⁻, with 2 further water molecules: Si–OSi(OH)₃, with OH or F on the centre", "what_changes": "the number of F groups on the centre", "about": "These values are gathered from the members' own records, and the series may have further members that aren't given here. A pair of members is compared in the methods that have both. The methods disagree on it if two put it in opposite orders, each by more than any stated margin, and it's otherwise too close to tell if one is within that margin. Signs are counted likewise. A percentage is null where the mean size is within the margin. Agreement between methods doesn't show that they're right.", "quantities": [{"quantity": "the free-energy barrier at 25 °C, in kJ/mol, as the largest rise from the separate reactants, their complex or an intermediate", "methods_and_checks": ["Each cluster is a free molecule, whose name gives the bond that breaks after a dash, or as atoms 1 and 2 of its SMILES, and one step's rate isn't a film's etch rate. The functionals' values are def2-TZVPD single points by PySCF 2.15.1, in SMD water unless another continuum is named, on B3LYP-D4's structures, which a learned potential proposed, and with B3LYP-D4's vibrations. Any CCSD(T) is Psi4 1.11's DLPNO, with MP2's correction to the basis limit and ωB97M-V's solvation. The separate reactants are the cluster alone, and the etchant with its waters, each at 1 mol/L but for water, which is pure. Every method's barrier is along the path whose top is the lowest found by ωB97M-V, though it may start from a minimum beside that path, and every method's highest free energy is on that same path, which needn't be the lowest by the other methods. These calculations missed their check against measurements. ωB97M-V's barriers are 13 kJ/mol (17%) off on average for molecules in water, and order 49 of 53 clearly different pairs rightly, but its differences are about as far off as the measured ones are large. Against films' etch rates it's 27 kJ/mol (30%) off for Si, Ge and their compounds, and 44 (54%) too low for metals' oxides. It orders only 24 of 35 clear pairs of films rightly, and wrongly makes nitride faster than silica in dilute HF, and Ge slower than Si in H₂O₂.", "Water's own path also runs in such a bath, so a barrier above water's doesn't mean that this etchant slows the step."], "members": [{"member": "Si(OH)₃–OSi(OH)₃", "note": "Associative.", "ωB97M-V": 44.0, "PBE0-D3(BJ)": 48.2, "r²SCAN-D4": 47.2, "LC-ωPBE-D3(BJ)": 43.2, "CCSD(T)": 47.8, "ωB97M-V in C-PCM": 44.8}, {"member": "Si(OH)₂F–OSi(OH)₃", "note": "Associative.", "ωB97M-V": 42.1, "PBE0-D3(BJ)": 40.9, "r²SCAN-D4": 37.8, "LC-ωPBE-D3(BJ)": 44.1, "CCSD(T)": 42.7, "ωB97M-V in C-PCM": 44.9}, {"member": "SiF₃–OSi(OH)₃", "note": "Associative.", "ωB97M-V": 73.8, "PBE0-D3(BJ)": 73.7, "r²SCAN-D4": 64.4, "LC-ωPBE-D3(BJ)": 69.6, "CCSD(T)": 86.6, "ωB97M-V in C-PCM": 76.0}], "agreement": {"margin": 4.0, "all methods": {"on_each_member's_sign": {"agree": 3, "disagree": 0}, "on_each_pair's_order": {"agree": 2, "disagree": 0, "too_close_to_tell": 1}}, "PBE0-D3(BJ) against ωB97M-V": {"on_each_member's_sign": {"agree": 3, "disagree": 0}, "on_each_pair's_order": {"agree": 2, "disagree": 0, "too_close_to_tell": 1}, "mean_difference": 0.967, "mean_absolute_difference_as_percent_of_the_mean_size": 3.4, "mean_absolute_difference_in_changes_between_members_as_percent_of_their_mean_size": 17.0}, "r²SCAN-D4 against ωB97M-V": {"on_each_member's_sign": {"agree": 3, "disagree": 0}, "on_each_pair's_order": {"agree": 2, "disagree": 0, "too_close_to_tell": 1}, "mean_difference": -3.5, "mean_absolute_difference_as_percent_of_the_mean_size": 10.6, "mean_absolute_difference_in_changes_between_members_as_percent_of_their_mean_size": 39.7}, "LC-ωPBE-D3(BJ) against ωB97M-V": {"on_each_member's_sign": {"agree": 3, "disagree": 0}, "on_each_pair's_order": {"agree": 2, "disagree": 0, "too_close_to_tell": 1}, "mean_difference": -1.0, "mean_absolute_difference_as_percent_of_the_mean_size": 4.4, "mean_absolute_difference_in_changes_between_members_as_percent_of_their_mean_size": 19.6}, "CCSD(T) against ωB97M-V": {"on_each_member's_sign": {"agree": 3, "disagree": 0}, "on_each_pair's_order": {"agree": 2, "disagree": 0, "too_close_to_tell": 1}, "mean_difference": 5.73, "mean_absolute_difference_as_percent_of_the_mean_size": 10.8, "mean_absolute_difference_in_changes_between_members_as_percent_of_their_mean_size": 38.5}, "ωB97M-V in C-PCM against ωB97M-V": {"on_each_member's_sign": {"agree": 3, "disagree": 0}, "on_each_pair's_order": {"agree": 2, "disagree": 0, "too_close_to_tell": 1}, "mean_difference": 1.93, "mean_absolute_difference_as_percent_of_the_mean_size": 3.6, "mean_absolute_difference_in_changes_between_members_as_percent_of_their_mean_size": 6.3}}}, {"quantity": "the path's highest free energy above the separate reactants at 25 °C, in kJ/mol", "methods_and_checks": ["Each cluster is a free molecule, whose name gives the bond that breaks after a dash, or as atoms 1 and 2 of its SMILES, and one step's rate isn't a film's etch rate. The functionals' values are def2-TZVPD single points by PySCF 2.15.1, in SMD water unless another continuum is named, on B3LYP-D4's structures, which a learned potential proposed, and with B3LYP-D4's vibrations. Any CCSD(T) is Psi4 1.11's DLPNO, with MP2's correction to the basis limit and ωB97M-V's solvation. The separate reactants are the cluster alone, and the etchant with its waters, each at 1 mol/L but for water, which is pure. Every method's barrier is along the path whose top is the lowest found by ωB97M-V, though it may start from a minimum beside that path, and every method's highest free energy is on that same path, which needn't be the lowest by the other methods. These calculations missed their check against measurements. ωB97M-V's barriers are 13 kJ/mol (17%) off on average for molecules in water, and order 49 of 53 clearly different pairs rightly, but its differences are about as far off as the measured ones are large. Against films' etch rates it's 27 kJ/mol (30%) off for Si, Ge and their compounds, and 44 (54%) too low for metals' oxides. It orders only 24 of 35 clear pairs of films rightly, and wrongly makes nitride faster than silica in dilute HF, and Ge slower than Si in H₂O₂.", "Water's own path also runs in such a bath, so a barrier above water's doesn't mean that this etchant slows the step."], "members": [{"member": "Si(OH)₃–OSi(OH)₃", "ωB97M-V": 6.1, "PBE0-D3(BJ)": 5.4, "r²SCAN-D4": 0.9, "LC-ωPBE-D3(BJ)": 9.7, "CCSD(T)": 11.1, "ωB97M-V in C-PCM": -3.1}, {"member": "Si(OH)₂F–OSi(OH)₃", "ωB97M-V": -10.6, "PBE0-D3(BJ)": -9.1, "r²SCAN-D4": -15.0, "LC-ωPBE-D3(BJ)": -3.9, "CCSD(T)": -5.1, "ωB97M-V in C-PCM": -18.0}, {"member": "SiF₃–OSi(OH)₃", "ωB97M-V": -23.0, "PBE0-D3(BJ)": -19.5, "r²SCAN-D4": -25.9, "LC-ωPBE-D3(BJ)": -16.5, "CCSD(T)": -7.6, "ωB97M-V in C-PCM": -30.1}], "agreement": {"margin": 4.0, "all methods": {"on_each_member's_sign": {"agree": 1, "disagree": 0, "too_close_to_tell": 2}, "on_each_pair's_order": {"agree": 2, "disagree": 0, "too_close_to_tell": 1}}, "PBE0-D3(BJ) against ωB97M-V": {"on_each_member's_sign": {"agree": 3, "disagree": 0}, "on_each_pair's_order": {"agree": 3, "disagree": 0}, "mean_difference": 1.43, "mean_absolute_difference_as_percent_of_the_mean_size": 14.4, "mean_absolute_difference_in_changes_between_members_as_percent_of_their_mean_size": 14.4}, "r²SCAN-D4 against ωB97M-V": {"on_each_member's_sign": {"agree": 2, "disagree": 0, "too_close_to_tell": 1}, "on_each_pair's_order": {"agree": 3, "disagree": 0}, "mean_difference": -4.17, "mean_absolute_difference_as_percent_of_the_mean_size": 31.5, "mean_absolute_difference_in_changes_between_members_as_percent_of_their_mean_size": 7.9}, "LC-ωPBE-D3(BJ) against ωB97M-V": {"on_each_member's_sign": {"agree": 2, "disagree": 0, "too_close_to_tell": 1}, "on_each_pair's_order": {"agree": 3, "disagree": 0}, "mean_difference": 5.6, "mean_absolute_difference_as_percent_of_the_mean_size": 42.3, "mean_absolute_difference_in_changes_between_members_as_percent_of_their_mean_size": 10.7}, "CCSD(T) against ωB97M-V": {"on_each_member's_sign": {"agree": 3, "disagree": 0}, "on_each_pair's_order": {"agree": 2, "disagree": 0, "too_close_to_tell": 1}, "mean_difference": 8.63, "mean_absolute_difference_as_percent_of_the_mean_size": 65.2, "mean_absolute_difference_in_changes_between_members_as_percent_of_their_mean_size": 35.7}, "ωB97M-V in C-PCM against ωB97M-V": {"on_each_member's_sign": {"agree": 2, "disagree": 0, "too_close_to_tell": 1}, "on_each_pair's_order": {"agree": 3, "disagree": 0}, "mean_difference": -7.9, "mean_absolute_difference_as_percent_of_the_mean_size": 59.7, "mean_absolute_difference_in_changes_between_members_as_percent_of_their_mean_size": 7.2}}}]}